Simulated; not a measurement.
{"material": "I4/mcm CoSn₂(110) on C2/m CuNbO₃(021)", "family": "metals on semiconductors and insulators", "design": {"substrate": "CuNbO3", "film": "CoSn2", "fit": 1}, "method": "One abrupt interface between two stoichiometric slabs in vacuum, at 0 K, with the film strained to the substrate. Indices are on the axes of each space group's standard setting. Each crystal was relaxed beforehand in r²SCAN+rVV10 in VASP. The learned potential PET-MAD ranked its faces and endings, and with D3 chose the arrangement, and but for magnetic metals and some other magnets set the film's thinning and inner displacements and each slab's far face, which DFT holds as they are. r²SCAN+rVV10 in our DFT code (PAW, 480 eV, dipole correction) relaxed up to 6 Å on each side of the interface, and the same atoms of each slab alone, for up to three pairs of endings. The values are those of the pair with the highest work of separation less the cost of its two cuts, which is the potential's less what the bare slabs gain in DFT. Band edges are those of the unstrained bulk crystals in HSE06, plus any spin–orbit shift from r²SCAN in VASP, lined up by the atoms' potentials in each slab's middle, and followed to the interface along any field there.", "check_against_measurements": {"summary": "The barriers were compared with published measurements on 249 pairs, whatever face was measured and with a pair's two barriers related by its measured gap, and were 0.45 eV off for electrons and 0.53 for holes (root mean square), with the largest misses on wide gaps. Their differences between two substrates under one metal beat predicting none, though for electrons only narrowly without the gaps of over 5 eV, but those between two metals on one substrate didn't: they were 0.44 eV off against 0.38, though 70% of those measured at 0.2 eV or more had the right sign. The works were compared with those of 62 pairs, mostly from liquid drops on ceramics or glass and then raised by 28% (the median by which the solid metals' calculated surface energies exceed their liquids' measured surface tensions), and were 0.76 J/m² too high on average, most of all on nitrides, SiC and diamond, and their differences were worse than predicting none (1.04 against 0.54 J/m²). The dipole is unchecked. Where two metals' barriers were calculated to differ by 0.65 eV or more, the measured difference was typically a third of that, so a ranking of metals is the calculation's, and may not hold in real contacts. The 25 electron barriers that were calculated at 0.6 eV or less, with 1.5 eV or more for holes, were 0.5 eV too low on average. About a fifth of the library was added after this comparison: most of its magnets, ordered alloys and semimetals, every crystal of over 24 atoms, and those with Pr, Nd or a noble gas. Eleven electron barriers with those metals, seven of them Cr's, were then 0.77 eV off, or 0.43 without Cr on BN, which was 2.2 eV too low. Three more were stopped unfinished.", "properties": {"electron barrier": {"bar": "missed, with an error in a change of substrate of 0.63 eV, against a bar of 0.40 and 1.31 for predicting no change", "least_change_taken_as_resolved": "0.65 eV"}, "hole barrier": {"bar": "missed, with an error in a change of substrate of 0.80 eV, against a bar of 0.40 and 1.71 for predicting no change", "least_change_taken_as_resolved": "0.8 eV"}}, "failed": {"a barrier's change between two metals on one substrate": "an error of 0.44 eV, against a bar of 0.40 and 0.38 for predicting no change", "work of separation": "an error in a change of 1.04 J/m², against a bar of 0.45 and 0.54 for predicting no change"}}, "known_limit": "Against measurements of liquid metals on crystals with a gap, this method's works of separation did worse than predicting no change. They are those of ideal, clean faces, and can be many times the measured ones, above all on diamond, SiC and nitrides.", "warnings": ["Nothing tests how far the two crystals would react in time, or whether this interface could be grown. Other faces, endings or oxygen contents can give very different values."], "caution": "Some of these results are doubtful; see the notes after them.", "substrate": {"formula": "CuNbO3", "space_group": "C2/m", "lattice_lengths_A": [9.458, 8.445, 6.685], "face": "(021)", "cells_in_the_ending": 1, "outer_planes_before_relaxing": "O, O at 0.4 Å, CuNbO at 1.0 Å, Cu at 1.3 Å (the cut goes through a plane of O₂, and leaves it partly filled, with O)", "on_the_relaxed_bare_face": "each element's outermost atom lies at a depth of 0.0 Å for O, 0.7 Å for Cu and 1.3 Å for Nb", "hse06_gap_eV": 2.24, "r2scan_rvv10_gap_without_spin_orbit_coupling_eV": 1.28, "spin_orbit_coupling_included": true, "bare_ionisation_energy_eV": 6.6, "bare_electron_affinity_eV": 4.35}, "film": {"formula": "CoSn2", "space_group": "I4/mcm", "lattice_lengths_A": [6.29, 6.29, 5.416], "face": "(110)", "cells_in_the_ending": 1, "outer_planes_before_relaxing": "Sn, Co₂ at 0.7 Å, Sn at 1.5 Å, Sn₂ at 3.0 Å", "on_the_relaxed_bare_face": "each element's outermost atom lies at a depth of 0.0 Å for Sn and 0.9 Å for Co", "note": "The lattice lengths are the unstrained crystal's, and the bare levels the strained film's.", "bare_work_function_eV": 4.48}, "fit": "3 cells of CoSn₂(110) on 1 of CuNbO₃(021), with [1-10] along [1-12], in 74.7 Å² and 194 atoms; the film is strained by +2.6% and +0.8% in the plane and −0.8% along its normal", "values": {"electron_barrier_eV": 0.77, "hole_barrier_eV": 1.47, "work_of_separation_J_per_m2": 0.78, "shortest_distance_across_A": 1.88, "interface_dipole_eV": -0.65}, "standard_errors": {}, "definitions": {"electron_barrier_eV": "The substrate's conduction edge less the Fermi level.", "hole_barrier_eV": "The Fermi level less the substrate's valence edge.", "work_of_separation_J_per_m2": "The energy to part the interface into two relaxed slabs, with the film still strained.", "shortest_distance_across_A": "The shortest distance between an atom of the substrate and one of the film.", "interface_dipole_eV": "How far joining raises the film's levels against the substrate's, from where a common vacuum level puts them."}, "search": ["the learned potential PET-MAD, with D3's dispersion, relaxed 32 placings of 3 pairs of endings, and has a work of separation of 0.87 J/m² for this one", "CuNbO₃ ends, before relaxing and in one cell of its face, in O, O at 0.4 Å, CuNbO at 1.0 Å, Cu at 1.3 Å (the cut goes through a plane of O₂, and leaves it partly filled, with O)", "CoSn₂ ends, before relaxing and in one cell of its face, in Sn, Co₂ at 0.7 Å, Sn at 1.5 Å, Sn₂ at 3.0 Å"], "other_endings": ["in the same DFT with CoSn₂ ending in Sn, Sn at 1.5 Å, Co₂ at 2.2 Å, Sn at 3.0 Å (the cut goes through a plane of Sn₂, and leaves it partly filled, with Sn), which ranks 0.10 J/m² behind: electron barrier 0.61 eV, hole barrier 1.64 eV, dipole −0.45 eV and work of separation 0.65 J/m², with a bare work function of 4.51 eV for CoSn₂ and Sn–O nearest across (its joined cell's furthest atom, of Sn, moved 2.08 Å; less sure, for a rearranged joined cell and a rearranged bare slab)", "in the same DFT with CoSn₂ ending in Sn₂, Sn at 1.5 Å, Co₂ at 2.2 Å, Sn at 3.0 Å, which ranks 0.23 J/m² behind: electron barrier 0.68 eV, hole barrier 1.56 eV, dipole −0.51 eV and work of separation 0.53 J/m², with a bare work function of 4.53 eV for CoSn₂ and Sn–O nearest across (its joined cell's furthest atom, of O, moved 0.65 Å)"], "bonding": "shortest distance across 1.88 Å (Co–O, the film's atom first); contacts within 1.17 times their covalent radii and 0.7 Å of both atoms' shortest: Co–O 2.7 per nm² at 1.88–2.07 Å, Sn–O 2.7 per nm² at 2.21–2.23 Å, Co–Nb 1.3 per nm² at 2.57 Å, Co–Cu 1.3 per nm² at 2.70 Å, Sn–Cu 4.0 per nm² at 2.72–2.75 Å, Sn–Nb 2.7 per nm² at 3.04–3.15 Å", "structure": {"cell_A": [[9.089, 0.0, 0.0], [-4.417, 8.224, 0.0], [0.0, 0.0, 50.4]], "symbols": "O O Cu O Nb Cu O Nb O O O O Nb O Cu Nb O Cu O O O O Cu O Nb Cu O Nb O O O O Nb O Cu Nb O Cu O O O O Cu O Nb Cu O Nb O O O O Nb O Cu Nb O Cu O O O O Cu O Nb Cu O Nb O O O O Nb O Cu Nb O Cu O O O O Cu O Nb Cu O Nb O O O O Nb O Cu Nb O Cu O O O O Cu O Nb Cu O Nb O O O O Nb O Cu Nb O Cu O O O O Cu O Nb Cu O Nb O O O O Nb O Cu Nb O Cu O O Sn Sn Sn Co Co Sn Sn Sn Sn Co Co Sn Sn Sn Sn Co Co Sn Sn Sn Sn Co Co Sn Sn Sn Sn Co Co Sn Sn Sn Sn Co Co Sn Sn Sn Sn Co Co Sn Sn Sn Sn Co Co Sn Sn Sn Sn Co Co Sn", "substrate_atoms": 140, "positions_from_the_learned_potential_A": [[-1.27, 3.3, 6.53], [4.75, 2.51, 6.79], [8.18, 1.59, 7.22], [2.2, 0.86, 7.14], [-1.41, 4.52, 7.86], [5.4, 0.88, 7.41], [4.29, 8.06, 7.77], [4.43, 3.56, 8.22], [-2.24, 6.21, 7.58], [0.23, 4.67, 8.62], [1.6, 7.5, 8.06], [3.63, 5.25, 7.98], [-2.87, 7.99, 8.28], [6.23, 3.74, 8.98], [0.57, 2.96, 9.16], [3.03, 6.88, 8.95], [3.44, 2.56, 9.35], [6.82, 2.01, 9.46], [-1.31, 7.98, 9.67], [1.01, 1.26, 9.73], [4.93, 7.02, 10.06], [7.33, 0.36, 10.16], [-0.7, 6.46, 10.56], [2.41, 5.82, 10.52], [3.02, 1.34, 10.87], [5.61, 5.62, 10.99], [-0.08, 4.9, 11.39], [-0.18, 0.47, 11.3], [2.25, 3.08, 11.56], [4.62, 1.32, 11.71], [6.2, 4.11, 11.78], [-0.6, 2.2, 11.92], [1.83, 4.81, 12.03], [1.75, 0.44, 12.04], [0.69, 7.96, 12.44], [-1.31, 3.88, 12.61], [3.93, 7.61, 12.72], [-1.98, 7.11, 12.8], [3.43, 4.92, 13.24], [1.37, 6.48, 13.28], [0.7, 4.05, 13.67], [-1.36, 5.6, 13.71], [4.04, 3.42, 14.14], [7.22, 2.92, 14.22], [3.38, 6.64, 14.33], [1.38, 2.57, 14.51], [4.74, 1.87, 14.91], [0.24, 5.71, 14.92], [7.08, 0.11, 15.02], [4.93, 6.49, 15.23], [1.93, 1.04, 15.29], [-0.22, 7.42, 15.49], [6.62, 1.82, 15.6], [2.12, 5.66, 15.61], [5.48, 4.96, 16.01], [3.48, 0.89, 16.18], [-0.37, 4.61, 16.29], [2.82, 4.11, 16.37], [-0.87, 1.93, 16.8], [6.16, 3.49, 16.85], [5.49, 1.05, 17.24], [3.43, 2.61, 17.28], [8.83, 0.42, 17.71], [-1.49, 8.14, 17.79], [-0.92, 3.65, 17.9], [1.76, 7.79, 18.08], [5.11, 7.09, 18.48], [5.03, 2.72, 18.49], [-1.63, 5.33, 18.59], [0.63, 3.5, 18.8], [2.31, 6.26, 18.86], [4.57, 4.43, 19.06], [-2.1, 7.04, 19.17], [6.91, 2.67, 19.18], [1.18, 1.97, 19.58], [3.85, 6.11, 19.75], [4.43, 1.62, 19.86], [7.61, 1.12, 19.94], [-0.5, 7.15, 20.37], [1.86, 0.49, 20.42], [-3.22, 6.27, 20.81], [3.81, 7.83, 20.85], [0.12, 5.65, 21.28], [3.3, 5.14, 21.36], [3.87, 0.65, 21.47], [-2.54, 4.8, 21.65], [0.81, 4.1, 22.05], [-3.68, 7.94, 22.05], [3.16, 2.34, 22.16], [5.42, 0.5, 22.37], [7.1, 3.27, 22.43], [0.27, 1.43, 22.63], [2.69, 4.05, 22.74], [-1.8, 7.89, 22.75], [1.56, 7.19, 23.15], [-0.44, 3.12, 23.32], [4.8, 6.84, 23.43], [-1.11, 6.34, 23.51], [4.29, 4.16, 23.94], [2.24, 5.71, 23.98], [1.57, 3.28, 24.38], [-0.49, 4.84, 24.42], [4.91, 2.65, 24.85], [-1.0, 2.15, 24.93], [4.25, 5.88, 25.04], [2.25, 1.8, 25.21], [5.6, 1.1, 25.62], [1.1, 4.94, 25.62], [3.55, 7.58, 25.76], [5.8, 5.74, 25.94], [2.74, 0.18, 25.83], [0.68, 6.68, 26.12], [7.49, 1.06, 26.33], [2.99, 4.9, 26.33], [6.32, 4.2, 26.69], [4.3, 0.13, 26.72], [0.42, 3.93, 27.06], [3.61, 3.3, 27.04], [-0.09, 1.21, 27.58], [6.96, 2.74, 27.57], [6.28, 0.26, 28.01], [4.17, 1.76, 27.94], [-4.06, 7.84, 28.38], [-0.72, 7.24, 28.24], [-0.23, 3.01, 28.66], [2.36, 6.98, 28.97], [5.55, 6.19, 29.03], [5.71, 1.99, 29.19], [-0.79, 4.69, 29.46], [1.32, 2.6, 29.5], [2.81, 5.41, 29.86], [5.25, 3.71, 29.7], [-1.71, 6.36, 29.49], [7.61, 1.98, 29.92], [1.86, 1.0, 30.17], [4.44, 5.24, 30.67], [5.0, 1.16, 30.72], [8.34, 0.49, 30.83], [-1.76, 7.68, 30.79], [4.6, 7.06, 31.33], [-0.4, 5.17, 43.87], [5.55, 5.15, 43.87], [2.57, 5.16, 42.49], [0.32, 6.53, 41.6], [0.28, 3.79, 41.59], [-1.97, 5.16, 40.98], [4.07, 5.16, 39.47], [1.07, 5.16, 39.47], [-1.97, 5.16, 38.01], [0.28, 3.79, 37.29], [0.32, 6.53, 37.28], [2.58, 5.18, 36.51], [-0.52, 5.12, 35.22], [5.59, 5.14, 35.14], [2.52, 5.33, 33.54], [0.19, 6.42, 33.17], [0.23, 3.77, 33.17], [-1.92, 4.96, 32.3], [4.19, 7.91, 43.87], [1.05, 7.9, 43.87], [-1.93, 7.9, 42.49], [0.23, 1.05, 41.6], [4.87, 6.53, 41.59], [2.61, 7.9, 40.98], [-0.43, 7.9, 39.47], [-3.43, 7.9, 39.47], [2.61, 7.9, 38.01], [4.86, 6.53, 37.29], [0.23, 1.05, 37.28], [-1.93, 7.91, 36.49], [4.14, 7.91, 35.04], [1.09, 7.96, 35.04], [-1.88, 7.89, 33.22], [0.45, 1.11, 33.11], [4.98, 6.47, 33.06], [1.52, 7.6, 31.48], [4.1, 2.42, 43.87], [0.96, 2.41, 43.87], [7.08, 2.42, 42.49], [4.82, 3.79, 41.6], [4.78, 1.05, 41.59], [2.53, 2.42, 40.98], [-0.52, 2.42, 39.47], [5.57, 2.42, 39.47], [2.53, 2.42, 38.01], [4.78, 1.05, 37.29], [4.82, 3.79, 37.28], [7.07, 2.39, 36.44], [4.06, 2.43, 35.11], [1.06, 2.42, 35.19], [7.16, 2.13, 33.23], [4.63, 3.9, 32.88], [4.7, 1.24, 32.91], [2.43, 2.63, 32.24]], "relaxed_positions_A": [[-1.27, 3.3, 6.53], [4.75, 2.51, 6.79], [8.18, 1.59, 7.22], [2.2, 0.86, 7.14], [-1.41, 4.52, 7.86], [5.4, 0.88, 7.41], [4.29, 8.06, 7.77], [4.43, 3.56, 8.22], [-2.24, 6.21, 7.58], [0.23, 4.67, 8.62], [1.6, 7.5, 8.06], [3.63, 5.25, 7.98], [-2.87, 7.99, 8.28], [6.23, 3.74, 8.98], [0.57, 2.96, 9.16], [3.03, 6.88, 8.95], [3.44, 2.56, 9.35], [6.82, 2.01, 9.46], [-1.31, 7.98, 9.67], [1.01, 1.26, 9.73], [4.93, 7.02, 10.06], [7.33, 0.36, 10.16], [-0.7, 6.46, 10.56], [2.41, 5.82, 10.52], [3.02, 1.34, 10.87], [5.61, 5.62, 10.99], [-0.08, 4.9, 11.39], [-0.18, 0.47, 11.3], [2.25, 3.08, 11.56], [4.62, 1.32, 11.71], [6.2, 4.11, 11.78], [-0.6, 2.2, 11.92], [1.83, 4.81, 12.03], [1.75, 0.44, 12.04], [0.69, 7.96, 12.44], [-1.31, 3.88, 12.61], [3.93, 7.61, 12.72], [-1.98, 7.11, 12.8], [3.43, 4.92, 13.24], [1.37, 6.48, 13.28], [0.7, 4.05, 13.67], [-1.36, 5.6, 13.71], [4.04, 3.42, 14.14], [7.22, 2.92, 14.22], [3.38, 6.64, 14.33], [1.38, 2.57, 14.51], [4.74, 1.87, 14.91], [0.24, 5.71, 14.92], [7.08, 0.11, 15.02], [4.93, 6.49, 15.23], [1.93, 1.04, 15.29], [-0.22, 7.42, 15.49], [6.62, 1.82, 15.6], [2.12, 5.66, 15.61], [5.48, 4.96, 16.01], [3.48, 0.89, 16.18], [-0.37, 4.61, 16.29], [2.82, 4.11, 16.37], [-0.87, 1.93, 16.8], [6.16, 3.49, 16.85], [5.49, 1.05, 17.24], [3.43, 2.61, 17.28], [8.83, 0.42, 17.71], [-1.49, 8.14, 17.79], [-0.92, 3.65, 17.9], [1.76, 7.79, 18.08], [5.11, 7.09, 18.48], [5.03, 2.72, 18.49], [-1.63, 5.33, 18.59], [0.63, 3.5, 18.8], [2.31, 6.26, 18.86], [4.57, 4.43, 19.06], [-2.1, 7.04, 19.17], [6.91, 2.67, 19.18], [1.18, 1.97, 19.58], [3.85, 6.11, 19.75], [4.43, 1.62, 19.86], [7.61, 1.12, 19.94], [-0.5, 7.15, 20.37], [1.86, 0.49, 20.42], [-3.22, 6.27, 20.81], [3.81, 7.83, 20.85], [0.12, 5.65, 21.28], [3.3, 5.14, 21.36], [3.87, 0.65, 21.47], [-2.54, 4.8, 21.65], [0.81, 4.1, 22.05], [-3.68, 7.94, 22.05], [3.16, 2.34, 22.16], [5.42, 0.5, 22.37], [7.1, 3.27, 22.43], [0.27, 1.43, 22.63], [2.69, 4.05, 22.74], [-1.8, 7.89, 22.75], [1.56, 7.19, 23.15], [-0.44, 3.12, 23.32], [4.8, 6.84, 23.43], [-1.11, 6.34, 23.51], [4.29, 4.16, 23.94], [2.24, 5.71, 23.98], [1.57, 3.28, 24.38], [-0.49, 4.84, 24.42], [4.91, 2.65, 24.85], [-1.0, 2.15, 24.93], [4.25, 5.88, 25.04], [2.25, 1.8, 25.21], [5.6, 1.1, 25.62], [1.11, 4.96, 25.62], [3.55, 7.57, 25.77], [5.81, 5.73, 25.9], [2.76, 0.22, 25.92], [0.68, 6.69, 26.11], [7.49, 1.06, 26.34], [2.99, 4.89, 26.32], [6.32, 4.19, 26.68], [4.32, 0.14, 26.8], [0.42, 3.91, 27.01], [3.63, 3.31, 27.07], [-0.08, 1.18, 27.57], [6.98, 2.74, 27.56], [6.32, 0.27, 28.01], [4.19, 1.78, 27.98], [-3.99, 7.83, 28.36], [-0.57, 7.25, 28.33], [-0.21, 3.02, 28.63], [2.4, 6.97, 28.98], [5.65, 6.17, 28.98], [5.77, 1.96, 29.25], [-0.76, 4.66, 29.41], [1.38, 2.64, 29.4], [2.87, 5.39, 29.85], [5.3, 3.69, 29.66], [-1.66, 6.35, 29.52], [7.66, 1.97, 29.93], [2.01, 1.07, 30.03], [4.49, 5.22, 30.66], [5.06, 1.22, 30.82], [8.4, 0.47, 30.79], [-1.72, 7.77, 30.77], [4.66, 7.05, 31.27], [-0.39, 5.18, 43.89], [5.56, 5.17, 43.89], [2.59, 5.17, 42.51], [0.33, 6.55, 41.62], [0.29, 3.8, 41.61], [-1.96, 5.17, 41.01], [4.09, 5.18, 39.5], [1.09, 5.17, 39.5], [-1.96, 5.17, 38.03], [0.29, 3.8, 37.31], [0.33, 6.54, 37.3], [2.59, 5.19, 36.51], [-0.51, 5.12, 35.21], [5.6, 5.16, 35.12], [2.53, 5.33, 33.54], [0.19, 6.44, 33.17], [0.28, 3.78, 33.17], [-1.87, 4.95, 32.21], [4.2, 7.92, 43.89], [1.06, 7.91, 43.89], [-1.91, 7.91, 42.51], [0.25, 1.06, 41.62], [4.88, 6.54, 41.61], [2.63, 7.91, 41.01], [-0.42, 7.92, 39.5], [-3.42, 7.91, 39.5], [2.63, 7.91, 38.03], [4.88, 6.54, 37.31], [0.25, 1.06, 37.3], [-1.91, 7.91, 36.62], [4.17, 7.94, 35.05], [1.07, 7.97, 35.04], [-1.85, 7.9, 32.99], [0.5, 1.14, 33.13], [4.96, 6.52, 33.06], [1.59, 7.58, 31.51], [4.12, 2.44, 43.89], [0.98, 2.42, 43.89], [7.09, 2.43, 42.51], [4.84, 3.8, 41.62], [4.8, 1.06, 41.61], [2.54, 2.43, 41.01], [-0.5, 2.43, 39.5], [5.59, 2.43, 39.5], [2.54, 2.43, 38.03], [4.79, 1.06, 37.31], [4.84, 3.8, 37.3], [7.09, 2.42, 36.44], [4.09, 2.45, 35.09], [1.09, 2.43, 35.2], [7.19, 2.18, 33.28], [4.65, 3.92, 32.88], [4.78, 1.25, 32.87], [2.48, 2.66, 32.23]], "largest_force_eV_per_A": 0.025}, "notes_on_the_results": {"warnings": ["CuNbO₃'s bare levels, and so the dipole, are those of its partly filled plane, and may be far from a real surface's. So may the line-up, where the crystals hardly bond.", "The joined cell has rearranged, moving an atom of Sn in CoSn₂ by 1.3 Å, and another search could end elsewhere."]}, "run_times": ["structure search with the learned potential PET-MAD and D3 (194 atoms): 612 s on 16 vCPUs (AMD EPYC).", "r²SCAN+rVV10 potentials and edges of a bulk crystal in our DFT code (20 atoms): 20 s on 16 vCPUs (Intel Xeon).", "HSE06 band edges of a bulk crystal in our DFT code (20 atoms): 8 s on 60 vCPUs (AMD EPYC).", "r²SCAN+rVV10 relaxation of a slab in our DFT code, 7 runs (54 to 194 atoms): 40 to 1,117 s each on 16 vCPUs (AMD EPYC, Intel Xeon).", "r²SCAN+rVV10 single point of a slab in our DFT code, 3 runs (194 atoms): 287 to 305 s each on 60 vCPUs (Intel Xeon).", "r²SCAN+rVV10 single point of a slab in our DFT code, 4 runs (54 to 140 atoms): 34 to 189 s each on 16 vCPUs (AMD EPYC, Intel Xeon)."]}